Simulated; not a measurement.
{"material": "amorphous Si₆₀Al₃₄Y₆ oxynitride with 33% N", "family": "silicate, aluminate and oxynitride glasses", "design": {"Al": 34, "Mg": 0, "Sr": 0, "La": 0, "Y": 6, "Sc": 0, "Ta": 0, "Ti": 0, "nitrogen": 33}, "nominal_atomic_percent": {"Si": 23.57, "Al": 13.36, "Y": 2.36, "O": 40.67, "N": 20.03}, "method": "One small cell of this glass, which a learned potential quenched from the melt. r²SCAN in the DFT code relaxed the atoms without spin, in a cell whose volume the potential had set, and HSE06 was run on the result. A gap lies between a cell's highest filled and lowest empty levels at Γ, so tail and defect states count. The formation energy is from the elements' crystals and O₂ and N₂ molecules, with no correction. The quench is many orders of magnitude faster than any real melt's, and the glass has no hydrogen or pores, so a deposited film may be denser or lighter. This composition may crystallise, unmix or lose nitrogen when it is really melted.", "check_against_measurements": "None of these values has been checked against measurements.", "atoms_in_the_cell": {"Al": 11, "N": 16, "O": 32, "Si": 19, "Y": 1}, "shows_crystalline_order": false, "formation_energy_ev_per_atom": -2.327, "r2scan_gap_ev": 3.813, "hse06_gap_ev": 4.775, "relaxation": {"converged": true, "steps": 6, "energy_change_ev": -0.089, "largest_force_left_ev_per_angstrom": 0.033}, "structure_from_the_learned_potential": {"cubic_cell_side_angstrom": 9.877, "positions_angstrom": {"Al": [[7.053, 8.723, 3.219], [6.861, 0.669, 9.365], [2.885, 5.814, 5.29], [5.385, 4.288, 3.035], [2.965, 0.863, 9.335], [9.755, 6.886, 6.536], [5.328, 1.642, 4.834], [2.101, 1.722, 2.319], [2.708, 6.701, 0.63], [1.717, 8.54, 4.595], [0.21, 5.041, 9.3]], "N": [[6.965, 6.563, 0.47], [2.526, 3.452, 1.734], [0.429, 1.248, 1.631], [3.199, 2.718, 8.868], [3.468, 0.61, 1.487], [6.494, 5.686, 6.695], [0.577, 3.28, 9.56], [5.008, 9.843, 5.553], [6.55, 1.081, 7.624], [1.057, 0.501, 8.86], [3.427, 8.442, 3.776], [4.266, 7.643, 1.093], [9.274, 8.662, 0.738], [5.315, 2.395, 3.182], [9.825, 8.32, 7.709], [4.152, 7.01, 5.978]], "O": [[8.059, 7.452, 2.66], [8.507, 6.662, 5.35], [1.742, 4.516, 4.339], [9.189, 5.506, 7.764], [2.281, 1.919, 4.042], [1.411, 6.905, 5.501], [6.987, 4.336, 9.002], [2.112, 5.282, 9.467], [1.876, 3.014, 6.431], [9.495, 6.019, 0.68], [6.646, 4.999, 4.066], [5.541, 9.581, 2.58], [5.951, 1.599, 0.648], [7.723, 4.006, 1.668], [8.433, 1.351, 9.56], [4.84, 6.611, 8.678], [9.694, 2.808, 4.532], [2.112, 6.119, 2.171], [3.717, 4.766, 6.874], [9.138, 0.988, 6.675], [6.282, 8.909, 9.55], [8.168, 0.199, 2.911], [6.216, 7.688, 4.493], [8.058, 3.36, 6.896], [0.689, 8.956, 3.262], [7.073, 1.84, 5.116], [4.005, 0.103, 8.195], [5.281, 4.682, 1.332], [1.866, 7.955, 9.696], [4.437, 2.236, 6.438], [1.488, 9.681, 5.929], [3.912, 5.027, 3.761]], "Si": [[4.629, 8.297, 5.01], [0.448, 9.871, 7.127], [0.069, 1.695, 9.852], [7.647, 4.737, 7.586], [9.618, 9.626, 2.164], [2.227, 3.658, 0.05], [6.759, 4.846, 0.675], [4.875, 6.064, 7.156], [3.974, 8.859, 2.213], [5.017, 0.652, 7.095], [8.452, 7.151, 1.118], [5.6, 7.503, 0.014], [3.29, 3.164, 7.233], [2.535, 4.742, 2.834], [7.0, 6.206, 5.08], [5.074, 1.297, 1.912], [0.51, 8.676, 9.296], [1.355, 2.943, 4.874], [7.726, 1.792, 6.63]], "Y": [[8.137, 2.525, 3.151]]}}, "structure_relaxed_by_dft": {"cubic_cell_side_angstrom": 9.877, "positions_angstrom": {"Al": [[7.06, 8.709, 3.194], [6.849, 0.677, 9.364], [2.897, 5.825, 5.25], [5.398, 4.309, 3.006], [2.956, 0.839, 9.331], [9.758, 6.885, 6.548], [5.316, 1.645, 4.827], [2.099, 1.715, 2.335], [2.704, 6.704, 0.637], [1.725, 8.557, 4.601], [0.189, 5.027, 9.314]], "N": [[6.97, 6.557, 0.45], [2.515, 3.441, 1.727], [0.417, 1.263, 1.645], [3.19, 2.708, 8.871], [3.457, 0.597, 1.49], [6.507, 5.691, 6.694], [0.565, 3.278, 9.568], [4.987, 9.845, 5.564], [6.535, 1.088, 7.623], [1.044, 0.503, 8.866], [3.437, 8.43, 3.779], [4.277, 7.621, 1.104], [9.263, 8.666, 0.748], [5.311, 2.407, 3.179], [9.841, 8.315, 7.722], [4.163, 7.003, 5.966]], "O": [[8.04, 7.419, 2.651], [8.522, 6.671, 5.342], [1.75, 4.518, 4.33], [9.189, 5.502, 7.759], [2.293, 1.915, 4.05], [1.423, 6.914, 5.509], [7.02, 4.31, 9.011], [2.101, 5.275, 9.476], [1.877, 3.023, 6.425], [9.515, 6.037, 0.675], [6.629, 5.033, 4.06], [5.544, 9.577, 2.564], [5.927, 1.611, 0.642], [7.717, 4.019, 1.692], [8.413, 1.363, 9.579], [4.831, 6.63, 8.661], [9.707, 2.806, 4.527], [2.107, 6.109, 2.171], [3.72, 4.766, 6.882], [9.125, 0.975, 6.701], [6.272, 8.919, 9.556], [8.179, 0.175, 2.922], [6.229, 7.712, 4.507], [8.054, 3.354, 6.889], [0.722, 8.967, 3.253], [7.073, 1.823, 5.111], [3.99, 0.087, 8.189], [5.275, 4.675, 1.295], [1.877, 7.993, 9.744], [4.428, 2.231, 6.443], [1.481, 9.697, 5.932], [3.917, 5.049, 3.729]], "Si": [[4.641, 8.3, 5.011], [0.453, 9.871, 7.148], [0.048, 1.7, 9.861], [7.651, 4.732, 7.592], [9.626, 9.622, 2.164], [2.213, 3.656, 0.043], [6.767, 4.839, 0.677], [4.887, 6.064, 7.152], [3.989, 8.845, 2.214], [5.006, 0.652, 7.109], [8.446, 7.156, 1.104], [5.608, 7.5, 0.007], [3.292, 3.163, 7.238], [2.534, 4.732, 2.819], [7.011, 6.214, 5.078], [5.07, 1.308, 1.914], [0.506, 8.677, 9.314], [1.361, 2.943, 4.871], [7.719, 1.783, 6.631]], "Y": [[8.163, 2.5, 3.129]]}}, "run_times": ["a learned potential's quench at 7 K/ps in LAMMPS, 4 melts to a run, 4 runs (399 to 402 atoms): 4,329 to 4,925 s each on 4 vCPUs (AMD EPYC).", "a learned potential's quench of 6 small cells in LAMMPS (79 atoms): 274 s on 4 vCPUs (AMD EPYC).", "r²SCAN relaxation, 6 runs (79 to 81 atoms): 21 to 64 s each on 16 vCPUs (AMD EPYC, Intel Xeon).", "r²SCAN single point, 6 runs (79 to 81 atoms): 5 to 20 s each on 16 vCPUs (AMD EPYC, Intel Xeon).", "HSE06 single point, 6 runs (79 to 81 atoms): 12 to 48 s each on 16 vCPUs (AMD EPYC, Intel Xeon)."]}